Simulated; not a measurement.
{"material": "Pnma YF₃(010) on P2₁/m ZrSe₃(001)", "family": "junctions of semiconductors and insulators", "design": {"substrate": "ZrSe3", "film": "YF3", "fit": 1}, "method": "One abrupt interface between two stoichiometric slabs in vacuum, at 0 K, with the film strained to the substrate. Indices are on the axes of each space group's standard setting. Each crystal was relaxed beforehand in r²SCAN+rVV10 in VASP. The learned potential PET-MAD ranked its faces and endings, and with D3 chose the arrangement, and but for magnetic metals and some other magnets set the film's thinning and inner displacements and each slab's far face, which DFT holds as they are. r²SCAN+rVV10 in our DFT code (PAW, 480 eV, dipole correction) relaxed up to 6 Å on each side of the interface, and the same atoms of each slab alone, for up to three pairs of endings. The values are those of the pair with the highest work of separation less the cost of its two cuts, which is the potential's less what the bare slabs gain in DFT. Band edges are those of the unstrained bulk crystals in HSE06, plus any spin–orbit shift from r²SCAN in VASP, lined up by the atoms' potentials in each slab's middle, and followed to the interface along any field there.", "check_against_measurements": {"summary": "The valence offsets were compared with published measurements on 103 pairs, whatever face was measured, and the conduction offsets on 40, many of them derived from measured gaps. They were 0.91 and 0.93 eV off (root mean square). Half of the valence offsets were within 0.38 eV, but 19 missed by over 1 eV, and the worst by 3.9 eV. Sorted afterwards, those with a face that is said to be made neutral by a partly filled plane, or with a warning of a field, did no better than predicting no change, and those with a gap of over 6 eV were about 1.2 eV off. The work and the dipole are unchecked. About a fifth of the library was added after this comparison: most of its magnets, ordered alloys and semimetals, every crystal of over 24 atoms, and those with Pr, Nd or a noble gas.", "properties": {"valence offset": {"bar": "missed, with a mean error in a change of 0.92 eV, against a bar of 0.35 and 1.76 for predicting no change", "least_change_taken_as_resolved": "0.95 eV"}, "conduction offset": {"bar": "missed, with a mean error in a change of 0.70 eV, against a bar of 0.35 and 1.42 for predicting no change", "least_change_taken_as_resolved": "0.95 eV"}}}, "warnings": ["Nothing tests how far the two crystals would react in time, or whether this interface could be grown. Other faces, endings or oxygen contents can give very different values."], "substrate": {"formula": "ZrSe3", "space_group": "P2_1/m", "lattice_lengths_A": [5.418, 3.761, 9.544], "face": "(001)", "cells_in_the_ending": 1, "outer_planes_before_relaxing": "Se₂, Zr at 1.7 Å, Se at 2.6 Å", "on_the_relaxed_bare_face": "each element's outermost atom lies at a depth of 0.0 Å for Se and 1.6 Å for Zr", "hse06_gap_eV": 0.95, "r2scan_rvv10_gap_without_spin_orbit_coupling_eV": 0.56, "spin_orbit_coupling_included": true, "bare_ionisation_energy_eV": 5.71, "bare_electron_affinity_eV": 4.77}, "film": {"formula": "YF3", "space_group": "Pnma", "lattice_lengths_A": [6.37, 6.835, 4.34], "face": "(010)", "cells_in_the_ending": 1, "outer_planes_before_relaxing": "F₂, Y₂F₂ at 1.3 Å, F₂ at 2.6 Å", "on_the_relaxed_bare_face": "each element's outermost atom lies at a depth of 0.0 Å for F and 1.3 Å for Y", "note": "The lattice lengths are the unstrained crystal's, and the bare levels the strained film's.", "hse06_gap_eV": 10.31, "r2scan_rvv10_gap_without_spin_orbit_coupling_eV": 8.72, "spin_orbit_coupling_included": true, "bare_ionisation_energy_eV": 10.87, "bare_electron_affinity_eV": 0.55}, "fit": "3 cells of YF₃(010) on 4 of ZrSe₃(001), with [101] along [010], in 81.5 Å² and 240 atoms; the film is strained by +1.5% and −3.1% in the plane and +1.0% along its normal", "values": {"valence_offset_eV": -5.17, "conduction_offset_eV": 4.2, "work_of_separation_J_per_m2": 0.23, "shortest_distance_across_A": 3.04, "interface_dipole_eV": -0.01, "alignment": "straddling (type I), with the lower conduction edge in ZrSe₃ and the higher valence edge in ZrSe₃"}, "standard_errors": {}, "definitions": {"valence_offset_eV": "The film's valence edge less the substrate's.", "conduction_offset_eV": "The film's conduction edge less the substrate's.", "work_of_separation_J_per_m2": "The energy to part the interface into two relaxed slabs, with the film still strained.", "shortest_distance_across_A": "The shortest distance between an atom of the substrate and one of the film.", "interface_dipole_eV": "How far joining raises the film's levels against the substrate's, from where a common vacuum level puts them."}, "search": ["the learned potential PET-MAD, with D3's dispersion, relaxed 32 placings, and has a work of separation of 0.24 J/m² for this one", "ZrSe₃ ends, before relaxing and in one cell of its face, in Se₂, Zr at 1.7 Å, Se at 2.6 Å", "YF₃ ends, before relaxing and in one cell of its face, in F₂, Y₂F₂ at 1.3 Å, F₂ at 2.6 Å"], "other_endings": [], "bonding": "shortest distance across 3.04 Å (F–Se, the film's atom first); contacts within 1.17 times their covalent radii and 0.7 Å of both atoms' shortest: none", "structure": {"cell_A": [[7.522, 0.0, 0.0], [0.0, 10.835, 0.0], [0.0, 0.0, 61.44]], "symbols": "Se Se Zr Se Se Zr Se Se Se Se Zr Se Se Zr Se Se Se Se Zr Se Se Zr Se Se Se Se Zr Se Se Zr Se Se Se Se Zr Se Se Zr Se Se Se Se Zr Se Se Zr Se Se Se Se Zr Se Se Zr Se Se Se Se Zr Se Se Zr Se Se Se Se Zr Se Se Zr Se Se Se Se Zr Se Se Zr Se Se Se Se Zr Se Se Zr Se Se Se Se Zr Se Se Zr Se Se F F Y Y F F F F F F Y Y F F F F F F Y Y F F F F F F Y Y F F F F F F Y Y F F F F F F Y Y F F F F F F Y Y F F F F F F Y Y F F F F F F Y Y F F F F F F Y Y F F F F F F Y Y F F F F F F Y Y F F F F F F Y Y F F F F F F Y Y F F F F F F Y Y F F F F F F Y Y F F F F F F Y Y F F F F F F Y Y F F F F", "substrate_atoms": 96, "positions_from_the_learned_potential_A": [[0.94, 5.23, 6.82], [0.93, 2.16, 6.84], [2.82, 0.98, 8.47], [2.82, 3.69, 9.45], [0.94, 0.98, 10.45], [0.94, 3.69, 11.43], [2.82, 2.49, 13.04], [2.82, 4.84, 13.1], [0.94, 1.06, 16.27], [0.94, 3.41, 16.33], [2.82, 2.21, 17.94], [2.82, 4.92, 18.91], [0.94, 2.21, 19.93], [0.94, 4.92, 20.9], [2.82, 3.72, 22.5], [2.82, 0.66, 22.56], [0.94, 2.29, 25.74], [0.94, 4.64, 25.8], [2.82, 3.45, 27.4], [2.84, 0.75, 28.38], [0.94, 3.44, 29.38], [0.97, 0.74, 30.37], [2.82, 4.9, 31.86], [2.82, 1.79, 32.17], [0.94, 10.65, 6.82], [0.93, 7.57, 6.84], [2.82, 6.4, 8.47], [2.82, 9.11, 9.45], [0.94, 6.4, 10.45], [0.94, 9.11, 11.43], [2.82, 7.91, 13.04], [2.82, 10.26, 13.1], [0.94, 6.47, 16.27], [0.94, 8.83, 16.33], [2.82, 7.63, 17.94], [2.82, 10.34, 18.91], [0.94, 7.63, 19.93], [0.94, 10.34, 20.9], [2.82, 9.14, 22.5], [2.82, 6.08, 22.56], [0.94, 7.71, 25.74], [0.94, 10.06, 25.8], [2.82, 8.86, 27.4], [2.81, 6.17, 28.38], [0.94, 8.86, 29.37], [0.92, 6.16, 30.37], [2.88, 10.3, 31.83], [2.74, 7.24, 32.11], [4.7, 5.23, 6.82], [4.69, 2.16, 6.84], [6.58, 0.98, 8.47], [6.58, 3.69, 9.45], [4.7, 0.98, 10.45], [4.7, 3.69, 11.43], [6.58, 2.49, 13.04], [6.58, 4.84, 13.1], [4.7, 1.06, 16.27], [4.7, 3.41, 16.33], [6.58, 2.21, 17.94], [6.58, 4.92, 18.91], [4.7, 2.21, 19.93], [4.7, 4.92, 20.9], [6.58, 3.72, 22.5], [6.58, 0.66, 22.56], [4.7, 2.29, 25.74], [4.7, 4.64, 25.8], [6.58, 3.45, 27.4], [6.6, 0.73, 28.38], [4.7, 3.44, 29.39], [4.73, 0.74, 30.37], [6.6, 5.07, 32.1], [6.58, 1.96, 31.92], [4.7, 10.65, 6.82], [4.69, 7.57, 6.84], [6.58, 6.4, 8.47], [6.58, 9.11, 9.45], [4.7, 6.4, 10.45], [4.7, 9.11, 11.43], [6.58, 7.91, 13.04], [6.58, 10.26, 13.1], [4.7, 6.47, 16.27], [4.7, 8.83, 16.33], [6.58, 7.63, 17.94], [6.58, 10.34, 18.91], [4.7, 7.63, 19.93], [4.7, 10.34, 20.9], [6.58, 9.14, 22.5], [6.58, 6.08, 22.56], [4.7, 7.71, 25.74], [4.7, 10.06, 25.8], [6.58, 8.86, 27.4], [6.57, 6.15, 28.38], [4.7, 8.86, 29.37], [4.68, 6.16, 30.37], [6.66, 10.45, 32.06], [6.51, 7.4, 31.9], [5.02, 4.32, 54.62], [3.08, 1.74, 54.61], [6.82, 4.07, 53.34], [3.41, 3.55, 53.33], [3.01, 5.78, 53.37], [1.2, 2.92, 53.41], [3.11, 1.75, 52.0], [5.04, 4.41, 52.0], [4.63, 6.83, 51.17], [2.72, 4.13, 51.16], [0.9, 4.54, 49.86], [4.38, 4.96, 49.86], [4.8, 2.72, 49.85], [6.5, 5.69, 49.84], [2.72, 4.12, 48.56], [4.6, 6.84, 48.56], [5.02, 4.44, 47.69], [3.14, 1.71, 47.69], [6.83, 4.0, 46.4], [3.36, 3.58, 46.4], [2.94, 5.84, 46.4], [1.24, 2.86, 46.4], [3.14, 1.71, 45.11], [5.02, 4.44, 45.1], [4.6, 6.84, 44.24], [2.72, 4.12, 44.24], [0.91, 4.55, 42.94], [4.38, 4.97, 42.95], [4.8, 2.72, 42.94], [6.5, 5.69, 42.95], [2.72, 4.12, 41.65], [4.6, 6.84, 41.65], [5.02, 4.44, 40.79], [3.14, 1.71, 40.78], [6.83, 4.0, 39.5], [3.36, 3.58, 39.5], [2.94, 5.84, 39.49], [1.23, 2.86, 39.49], [3.11, 1.72, 38.17], [5.02, 4.43, 38.18], [4.62, 6.81, 37.33], [2.7, 4.14, 37.36], [0.93, 4.47, 36.04], [4.35, 4.99, 36.03], [4.76, 2.77, 35.98], [6.55, 5.63, 35.94], [2.73, 4.17, 34.78], [4.69, 6.77, 34.72], [0.0, 0.71, 54.62], [5.59, 8.96, 54.61], [1.8, 0.46, 53.34], [5.92, 10.77, 53.33], [5.51, 2.17, 53.37], [3.71, 10.15, 53.41], [5.62, 8.97, 52.0], [0.03, 0.79, 52.0], [7.14, 3.22, 51.17], [5.23, 0.52, 51.16], [3.41, 0.93, 49.86], [6.89, 1.35, 49.86], [7.31, 9.94, 49.85], [1.49, 2.07, 49.84], [5.23, 0.5, 48.56], [7.11, 3.23, 48.56], [0.01, 0.82, 47.69], [5.65, 8.94, 47.69], [1.82, 0.39, 46.4], [5.87, 10.81, 46.4], [5.45, 2.22, 46.4], [3.75, 10.09, 46.4], [5.65, 8.94, 45.11], [0.01, 0.83, 45.1], [7.11, 3.22, 44.24], [5.23, 0.5, 44.24], [3.41, 0.94, 42.94], [6.89, 1.35, 42.95], [7.31, 9.94, 42.94], [1.49, 2.08, 42.95], [5.23, 0.5, 41.65], [7.11, 3.23, 41.65], [0.01, 0.82, 40.79], [5.65, 8.94, 40.78], [1.82, 0.39, 39.49], [5.86, 10.81, 39.49], [5.45, 2.22, 39.48], [3.74, 10.08, 39.49], [5.62, 8.94, 38.16], [0.0, 0.8, 38.17], [7.12, 3.19, 37.35], [5.19, 0.52, 37.33], [3.41, 0.88, 36.01], [6.82, 1.38, 36.01], [7.22, 9.99, 35.95], [1.5, 2.02, 35.96], [5.19, 0.64, 34.71], [7.17, 3.21, 34.75], [2.51, 7.93, 54.62], [0.58, 5.35, 54.61], [4.31, 7.69, 53.34], [0.9, 7.16, 53.33], [0.5, 9.39, 53.37], [6.22, 6.54, 53.41], [0.61, 5.36, 52.0], [2.54, 8.02, 52.0], [2.12, 10.44, 51.17], [0.21, 7.74, 51.16], [5.92, 8.15, 49.86], [1.87, 8.57, 49.86], [2.29, 6.33, 49.85], [4.0, 9.3, 49.84], [0.21, 7.73, 48.56], [2.09, 10.45, 48.56], [2.51, 8.05, 47.69], [0.63, 5.32, 47.69], [4.33, 7.61, 46.4], [0.85, 7.2, 46.4], [0.43, 9.45, 46.4], [6.25, 6.47, 46.4], [0.63, 5.32, 45.11], [2.51, 8.05, 45.1], [2.1, 10.45, 44.24], [0.21, 7.73, 44.24], [5.92, 8.16, 42.94], [1.88, 8.58, 42.95], [2.29, 6.33, 42.94], [4.0, 9.3, 42.95], [0.21, 7.73, 41.65], [2.09, 10.45, 41.65], [2.51, 8.05, 40.79], [0.63, 5.32, 40.78], [4.33, 7.62, 39.49], [0.85, 7.2, 39.49], [0.43, 9.44, 39.48], [6.25, 6.48, 39.49], [0.61, 5.33, 38.18], [2.52, 8.02, 38.17], [2.13, 10.41, 37.34], [0.2, 7.75, 37.33], [5.94, 8.08, 35.99], [1.84, 8.6, 36.02], [2.25, 6.37, 35.95], [4.03, 9.22, 35.88], [0.24, 7.84, 34.72], [2.1, 10.44, 34.77]], "relaxed_positions_A": [[0.94, 5.23, 6.82], [0.93, 2.16, 6.84], [2.82, 0.98, 8.47], [2.82, 3.69, 9.45], [0.94, 0.98, 10.45], [0.94, 3.69, 11.43], [2.82, 2.49, 13.04], [2.82, 4.84, 13.1], [0.94, 1.06, 16.27], [0.94, 3.41, 16.33], [2.82, 2.21, 17.94], [2.82, 4.92, 18.91], [0.94, 2.21, 19.93], [0.94, 4.92, 20.9], [2.82, 3.72, 22.5], [2.82, 0.66, 22.56], [0.94, 2.29, 25.74], [0.94, 4.64, 25.8], [2.82, 3.45, 27.4], [2.83, 0.75, 28.37], [0.94, 3.44, 29.39], [0.96, 0.74, 30.36], [2.82, 4.9, 31.86], [2.83, 1.81, 32.15], [0.94, 10.65, 6.82], [0.93, 7.57, 6.84], [2.82, 6.4, 8.47], [2.82, 9.11, 9.45], [0.94, 6.4, 10.45], [0.94, 9.11, 11.43], [2.82, 7.91, 13.04], [2.82, 10.26, 13.1], [0.94, 6.47, 16.27], [0.94, 8.83, 16.33], [2.82, 7.63, 17.94], [2.82, 10.34, 18.91], [0.94, 7.63, 19.93], [0.94, 10.34, 20.9], [2.82, 9.14, 22.5], [2.82, 6.08, 22.56], [0.94, 7.71, 25.74], [0.94, 10.06, 25.8], [2.82, 8.86, 27.4], [2.81, 6.17, 28.37], [0.94, 8.86, 29.38], [0.92, 6.16, 30.36], [2.87, 10.31, 31.85], [2.78, 7.25, 32.1], [4.7, 5.23, 6.82], [4.69, 2.16, 6.84], [6.58, 0.98, 8.47], [6.58, 3.69, 9.45], [4.7, 0.98, 10.45], [4.7, 3.69, 11.43], [6.58, 2.49, 13.04], [6.58, 4.84, 13.1], [4.7, 1.06, 16.27], [4.7, 3.41, 16.33], [6.58, 2.21, 17.94], [6.58, 4.92, 18.91], [4.7, 2.21, 19.93], [4.7, 4.92, 20.9], [6.58, 3.72, 22.5], [6.58, 0.66, 22.56], [4.7, 2.29, 25.74], [4.7, 4.64, 25.8], [6.58, 3.45, 27.4], [6.6, 0.73, 28.37], [4.7, 3.44, 29.39], [4.72, 0.74, 30.36], [6.58, 5.06, 32.1], [6.58, 1.96, 31.92], [4.7, 10.65, 6.82], [4.69, 7.57, 6.84], [6.58, 6.4, 8.47], [6.58, 9.11, 9.45], [4.7, 6.4, 10.45], [4.7, 9.11, 11.43], [6.58, 7.91, 13.04], [6.58, 10.26, 13.1], [4.7, 6.47, 16.27], [4.7, 8.83, 16.33], [6.58, 7.63, 17.94], [6.58, 10.34, 18.91], [4.7, 7.63, 19.93], [4.7, 10.34, 20.9], [6.58, 9.14, 22.5], [6.58, 6.08, 22.56], [4.7, 7.71, 25.74], [4.7, 10.06, 25.8], [6.58, 8.86, 27.4], [6.57, 6.15, 28.37], [4.7, 8.86, 29.38], [4.69, 6.16, 30.35], [6.63, 10.45, 32.06], [6.54, 7.4, 31.89], [5.02, 4.32, 54.62], [3.08, 1.74, 54.61], [6.82, 4.07, 53.34], [3.41, 3.55, 53.33], [3.01, 5.78, 53.37], [1.21, 2.92, 53.41], [3.11, 1.75, 52.0], [5.05, 4.4, 52.0], [4.63, 6.83, 51.17], [2.72, 4.13, 51.17], [0.91, 4.54, 49.86], [4.38, 4.96, 49.86], [4.8, 2.71, 49.85], [6.51, 5.68, 49.84], [2.72, 4.11, 48.56], [4.6, 6.84, 48.56], [5.02, 4.43, 47.69], [3.14, 1.71, 47.69], [6.84, 4.0, 46.4], [3.36, 3.58, 46.4], [2.94, 5.83, 46.4], [1.24, 2.86, 46.4], [3.14, 1.71, 45.11], [5.02, 4.44, 45.11], [4.6, 6.83, 44.24], [2.72, 4.11, 44.24], [0.91, 4.55, 42.95], [4.38, 4.96, 42.95], [4.8, 2.71, 42.95], [6.51, 5.69, 42.95], [2.72, 4.11, 41.65], [4.6, 6.84, 41.66], [5.02, 4.43, 40.79], [3.14, 1.71, 40.78], [6.83, 4.01, 39.5], [3.37, 3.58, 39.5], [2.95, 5.83, 39.5], [1.24, 2.87, 39.51], [3.11, 1.72, 38.18], [5.03, 4.42, 38.19], [4.63, 6.8, 37.35], [2.7, 4.15, 37.38], [0.92, 4.46, 36.05], [4.34, 4.99, 36.05], [4.75, 2.77, 36.01], [6.55, 5.63, 35.97], [2.72, 4.17, 34.8], [4.68, 6.77, 34.76], [0.0, 0.71, 54.62], [5.59, 8.96, 54.61], [1.81, 0.46, 53.34], [5.92, 10.77, 53.33], [5.52, 2.17, 53.37], [3.71, 10.15, 53.41], [5.62, 8.97, 52.0], [0.03, 0.79, 52.0], [7.14, 3.22, 51.17], [5.23, 0.52, 51.17], [3.41, 0.93, 49.86], [6.89, 1.35, 49.86], [7.31, 9.94, 49.85], [1.49, 2.07, 49.84], [5.23, 0.5, 48.56], [7.11, 3.22, 48.56], [0.01, 0.82, 47.69], [5.65, 8.93, 47.69], [1.82, 0.39, 46.4], [5.87, 10.81, 46.4], [5.45, 2.22, 46.4], [3.75, 10.08, 46.4], [5.65, 8.93, 45.11], [0.01, 0.82, 45.11], [7.11, 3.22, 44.24], [5.23, 0.5, 44.24], [3.42, 0.94, 42.95], [6.89, 1.35, 42.95], [7.31, 9.94, 42.95], [1.49, 2.08, 42.95], [5.23, 0.5, 41.65], [7.11, 3.22, 41.66], [0.01, 0.82, 40.79], [5.65, 8.93, 40.78], [1.82, 0.4, 39.5], [5.87, 10.8, 39.49], [5.45, 2.22, 39.5], [3.74, 10.09, 39.51], [5.61, 8.94, 38.17], [0.0, 0.79, 38.18], [7.13, 3.18, 37.37], [5.19, 0.53, 37.36], [3.41, 0.88, 36.03], [6.81, 1.38, 36.04], [7.21, 9.99, 35.98], [1.5, 2.01, 35.98], [5.19, 0.62, 34.75], [7.16, 3.2, 34.79], [2.51, 7.93, 54.62], [0.58, 5.35, 54.61], [4.31, 7.68, 53.34], [0.91, 7.16, 53.33], [0.5, 9.39, 53.37], [6.22, 6.53, 53.41], [0.61, 5.36, 52.0], [2.54, 8.02, 52.0], [2.12, 10.44, 51.17], [0.21, 7.74, 51.17], [5.92, 8.15, 49.86], [1.88, 8.57, 49.86], [2.3, 6.33, 49.85], [4.0, 9.3, 49.84], [0.21, 7.73, 48.56], [2.1, 10.45, 48.56], [2.52, 8.05, 47.69], [0.63, 5.32, 47.69], [4.33, 7.61, 46.4], [0.85, 7.19, 46.4], [0.43, 9.45, 46.4], [6.25, 6.47, 46.4], [0.63, 5.32, 45.11], [2.52, 8.05, 45.11], [2.1, 10.45, 44.24], [0.21, 7.73, 44.24], [5.92, 8.16, 42.95], [1.88, 8.58, 42.95], [2.29, 6.33, 42.95], [4.0, 9.3, 42.95], [0.21, 7.73, 41.65], [2.1, 10.45, 41.66], [2.52, 8.05, 40.79], [0.63, 5.32, 40.78], [4.33, 7.62, 39.5], [0.86, 7.19, 39.5], [0.44, 9.44, 39.5], [6.25, 6.48, 39.5], [0.61, 5.33, 38.19], [2.52, 8.02, 38.18], [2.13, 10.4, 37.37], [0.19, 7.76, 37.36], [5.94, 8.08, 36.02], [1.83, 8.6, 36.04], [2.24, 6.37, 35.98], [4.02, 9.22, 35.91], [0.23, 7.83, 34.76], [2.09, 10.43, 34.81]], "largest_force_eV_per_A": 0.057}, "run_times": ["structure search with the learned potential PET-MAD and D3 (240 atoms): 481 s on 16 vCPUs (AMD EPYC).", "r²SCAN+rVV10 potentials and edges of a bulk crystal in our DFT code, 2 runs (8 to 16 atoms): 5 to 10 s each on 16 vCPUs (AMD EPYC).", "HSE06 band edges of a bulk crystal in our DFT code, 2 runs (8 to 16 atoms): 9 s each on 16 vCPUs (AMD EPYC, Intel Xeon).", "r²SCAN+rVV10 relaxation of a slab in our DFT code, 3 runs (96 to 240 atoms): 55 to 548 s each on 16 vCPUs (AMD EPYC, Intel Xeon).", "r²SCAN+rVV10 single point of a slab in our DFT code, 3 runs (96 to 240 atoms): 37 to 427 s each on 16 vCPUs (AMD EPYC)."]}